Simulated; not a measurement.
{"property": "ideal shear strength", "host": "PtSi", "host_structure": "MnP-type", "load": "shear on (0 1 0) along [1 0 0]", "series": ["Ideal strengths of MnP-type PtSi", "The ideal strength of MnP-type crystals in shear on (0 1 0) along [1 0 0]"], "definition": "The crystal's (0 1 0) planes, whose normal is z, are sheared evenly towards [1 0 0], which is x, with its atoms and the other five stresses relaxed. The ideal strength is the first peak of the true stress against the engineering strain, along a path that keeps the cell's periodicity and the symmetry that the load leaves. It is an upper bound for a crystal with no defects, and real ones usually fail far below it.", "method": "r²SCAN, PBEsol and RPBE each relaxed the crystal and followed its own path, in VASP 6.6.1 (a patched build), in a cell of 8 atoms with 768 k-points and Methfessel–Paxton smearing of 0.2 eV. All values are from plane waves to 600 eV and the PAW datasets Pt_sv_GW and Si. Stresses were corrected for the basis's Pulay stress. An optimiser of ours relaxed whatever the load's symmetry leaves free, until what was left should change the stress by about 1% or 0.02 GPa, though a point, even the peak, can be some 6% high where the crystal is about to give way. The highest point was then nudged, within that symmetry, and relaxed again more tightly. A fall of under 2% or 0.12 GPa isn't counted as a peak. The peak is the highest calculated point, so its strain can be off by half a step, and its stress can be about 2% low. The runs had no spin, and at the highest stress a start from parallel moments found no lower state. There is no spin–orbit coupling, zero-point motion or temperature.", "known_errors": "On the cases calculated so far, the main method missed its check against published measurements, most of them taken from abstracts or at second hand: a crystal's lowest limit in shear differed from the stress at an indenter's first pop-in by 38% (1.9 GPa) at the median of 22 crystals, and was the higher in 12, and the order was right in 83% of the pairs whose measurements differ by over 30%. In a sample of cases, a finer k-mesh with less smearing moved most peaks by under 1%, but several metals' by up to 7%. Where a curve pauses, the mesh can also decide whether that pause counts as the first peak, and so change the value severalfold. Single points in a second code, our DFT code, on the same structures gave most peak stresses within 2%, and all over 1 GPa within 6%. A metal's first slope is less certain than its peak. ", "doubts": ["Some of these results are doubtful; see the notes after them."], "peak_stress_GPa": {"r2SCAN": 7.83, "PBEsol": 7.38, "RPBE": 6.38}, "agreement": "The methods span 1.45 GPa, or 20% of their mean size.", "strain_at_the_peak_percent": {"r2SCAN": 42.0, "PBEsol": 29.8, "RPBE": 39.4}, "how_the_path_ends": {"r2SCAN": "The stress falls steeply or the crystal gives way between the peak and a strain of 42.9%.", "PBEsol": "The stress passes through a smooth peak.", "RPBE": "The stress falls steeply or the crystal gives way between the peak and a strain of 40.2%."}, "earlier_instability": "Whether a distortion that the path forbids sets in earlier wasn't tested.", "unstrained_crystal": {"space_group": "Pnma (62)", "conventional_cell_to_which_the_indices_refer": {"r2SCAN": {"a_ang": 5.612, "b_ang": 3.61, "c_ang": 5.952}, "PBEsol": {"a_ang": 5.579, "b_ang": 3.609, "c_ang": 5.921}, "RPBE": {"a_ang": 5.686, "b_ang": 3.645, "c_ang": 6.021}}, "structure_r2SCAN": {"cell_ang": [[5.612, 0.0, 0.0], [0.0, 0.0, 3.61], [0.0, -5.952, 0.0]], "atoms_ang": ["Pt -0.038 -1.154 0.903", "Pt 2.844 -4.130 2.708", "Pt 5.650 -4.797 2.708", "Pt 2.768 -1.822 0.903", "Si 0.999 -3.467 0.903", "Si 1.807 -0.492 2.708", "Si 4.613 -2.484 2.708", "Si 3.805 -5.460 0.903"]}}, "path_r2SCAN": {"columns": ["strain_percent", "stress_GPa", "energy_meV_per_atom", "volume_change_percent", "strain_along_z_percent", "the_Pt–Si_bond_that_stretches_most_ang"], "rows": ["0.0 | 0.0 | 0.0 | 0.0 | 0.0 | 2.665", "1.4 | 0.75 | 0.5 | 0.0 | 0.0 | 2.689", "3.5 | 1.8 | 3.0 | 0.1 | 0.1 | 2.732", "7.0 | 3.23 | 11.4 | 0.4 | 0.5 | 2.818", "10.5 | 4.19 | 23.6 | 0.9 | 0.9 | 2.918", "14.0 | 4.78 | 38.0 | 1.5 | 1.3 | 3.026", "17.5 | 5.23 | 53.7 | 2.1 | 1.5 | 3.135", "21.0 | 5.69 | 70.7 | 2.8 | 1.8 | 3.242", "24.5 | 6.18 | 89.0 | 3.6 | 2.1 | 3.348", "28.0 | 6.61 | 108.6 | 4.3 | 2.3 | 3.454", "29.8 | 6.64 | 118.0 | 4.9 | 2.1 | 3.513", "30.6 | 6.63 | 122.6 | 5.2 | 1.9 | 3.544", "31.5 | 6.6 | 127.1 | 5.6 | 1.8 | 3.575", "35.0 | 6.96 | 147.4 | 6.6 | 1.8 | 3.687", "38.5 | 7.5 | 170.8 | 7.2 | 2.6 | 3.787", "42.0 | 7.83 | 197.1 | 7.2 | 4.1 | 3.878"]}, "path_PBEsol_strain_percent_and_stress_GPa": "0.0 0.0; 1.4 0.83; 3.5 2.0; 7.0 3.62; 10.5 4.7; 14.0 5.42; 17.5 5.96; 21.0 6.51; 24.5 6.98; 28.0 7.32; 29.8 7.38; 31.5 7.32; 32.4 7.18; 33.2 6.97; 35.0 6.22", "path_RPBE_strain_percent_and_stress_GPa": "0.0 0.0; 1.4 0.65; 3.5 1.55; 7.0 2.77; 10.5 3.59; 14.0 4.11; 17.5 4.52; 21.0 4.91; 24.5 5.32; 28.0 5.67; 29.8 5.79; 30.6 5.8; 31.5 5.77; 35.0 6.08; 38.5 6.37; 39.4 6.38; 40.2 4.32", "at_the_highest_stress_r2SCAN": {"space_group": "P2_1/c (14)", "stresses_xx_yy_zz_yz_xz_xy_GPa_tension_positive": [0.02, 0.01, 0.0, 0.0, 7.83, 0.0], "bonds_in_the_cell_with_their_lengths_unstrained_and_here_ang": ["4 Pt–Si: 2.66 to 3.88", "2 Pt–Pt: 2.93 to 3.29", "2 Si–Si: 2.87 to 3.21", "4 Pt–Pt: 2.88 to 3.17", "4 Pt–Si: 2.42 to 2.58", "4 Pt–Si: 2.44 to 2.46", "4 Pt–Si: 2.44 to 2.42", "4 Pt–Si: 2.54 to 2.43", "2 Pt–Pt: 2.93 to 2.75", "4 Pt–Si: 2.66 to 2.40", "2 Si–Si: 2.87 to 2.58"], "structure": {"cell_ang": [[6.238, 0.0, 0.0], [1.516, 0.0, 3.757], [0.0, -5.513, 0.0]], "atoms_ang": ["Pt 0.173 -1.102 0.803", "Pt 4.462 -3.859 2.954", "Pt 7.581 -4.410 2.954", "Pt 3.293 -1.654 0.803", "Si 1.280 -3.268 0.817", "Si 3.355 -0.512 2.941", "Si 6.474 -2.245 2.941", "Si 4.399 -5.001 0.817"]}}, "notes_on_the_results": {"doubts": ["In r²SCAN this structure is unstable, or nearly so, even with no load: its lowest phonon is 0.87i THz at Γ, and its stiffness's least eigenvalue 54 GPa. So the values are those of a crystal that may distort only as far as its cell and symmetry allow.", "The peak is far out, so a distortion that the path forbids may well set in much earlier.", "In r²SCAN the structure changes abruptly, or the stress dips, just past 29.8% strain and 6.64 GPa, so its highest stress may be another form's.", "In RPBE the structure changes abruptly, or the stress dips, just past 30.6% strain and 5.8 GPa, so its highest stress may be another form's.", "The real crystal is stable. "]}, "run_times": ["r²SCAN relaxation of the crystal, in VASP (8 atoms): 4,678 s on 32 vCPUs (AMD EPYC).", "r²SCAN relaxations along the path, in VASP, 7 runs (8 atoms): 745 to 1,625 s each on 32 vCPUs (AMD EPYC, Intel Xeon).", "r²SCAN single point at the peak, and a trial of moments, in VASP (8 atoms): 340 s on 32 vCPUs (AMD EPYC).", "r²SCAN phonons and stiffness of the unstrained crystal, in VASP (32 atoms): 6,744 s on 32 vCPUs (AMD EPYC).", "PBEsol relaxation of the crystal, in VASP (8 atoms): 160 s on 32 vCPUs (AMD EPYC).", "PBEsol relaxations along the path, in VASP, 2 runs (8 atoms): 371 to 1,356 s each on 32 vCPUs (AMD EPYC, Intel Xeon).", "RPBE relaxation of the crystal, in VASP (8 atoms): 227 s on 32 vCPUs (AMD EPYC).", "RPBE relaxations along the path, in VASP, 3 runs (8 atoms): 419 to 1,520 s each on 32 vCPUs (AMD EPYC)."]}